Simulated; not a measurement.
{"material": "F-43m ZnSe(111)A on P-3m1 Ge₂As₂Te₅(0001)", "family": "junctions of semiconductors and insulators", "design": {"substrate": "Ge2As2Te5", "film": "ZnSe", "fit": 1}, "method": "One abrupt interface between two stoichiometric slabs in vacuum, at 0 K, with the film strained to the substrate. Indices are on the axes of each space group's standard setting. Each crystal was relaxed beforehand in r²SCAN+rVV10 in VASP. The learned potential PET-MAD ranked its faces and endings, and with D3 chose the arrangement, and but for magnetic metals and some other magnets set the film's thinning and inner displacements and each slab's far face, which DFT holds as they are. r²SCAN+rVV10 in our DFT code (PAW, 480 eV, dipole correction) relaxed up to 6 Å on each side of the interface, and the same atoms of each slab alone, for up to three pairs of endings. The values are those of the pair with the highest work of separation less the cost of its two cuts, which is the potential's less what the bare slabs gain in DFT. Band edges are those of the unstrained bulk crystals in HSE06, plus any spin–orbit shift from r²SCAN in VASP, lined up by the atoms' potentials in each slab's middle, and followed to the interface along any field there.", "check_against_measurements": {"summary": "The valence offsets were compared with published measurements on 103 pairs, whatever face was measured, and the conduction offsets on 40, many of them derived from measured gaps. They were 0.91 and 0.93 eV off (root mean square). Half of the valence offsets were within 0.38 eV, but 19 missed by over 1 eV, and the worst by 3.9 eV. Sorted afterwards, those with a face that is said to be made neutral by a partly filled plane, or with a warning of a field, did no better than predicting no change, and those with a gap of over 6 eV were about 1.2 eV off. The work and the dipole are unchecked. About a fifth of the library was added after this comparison: most of its magnets, ordered alloys and semimetals, every crystal of over 24 atoms, and those with Pr, Nd or a noble gas.", "properties": {"valence offset": {"bar": "missed, with a mean error in a change of 0.92 eV, against a bar of 0.35 and 1.76 for predicting no change", "least_change_taken_as_resolved": "0.95 eV"}, "conduction offset": {"bar": "missed, with a mean error in a change of 0.70 eV, against a bar of 0.35 and 1.42 for predicting no change", "least_change_taken_as_resolved": "0.95 eV"}}}, "known_limit": "Our DFT code often warns that a k-mesh, which is shifted off Γ, lacks the crystal's symmetry. For 107 bulk crystals with that warning, the HSE06 gaps were within 0.1 eV of VASP's. Its effect on the slabs is untested.", "warnings": ["Spin–orbit coupling may close or invert Ge₂As₂Te₅'s gap, which these edges don't allow for, so they may be out by a few tenths of an eV.", "Nothing tests how far the two crystals would react in time, or whether this interface could be grown. Other faces, endings or oxygen contents can give very different values."], "caution": "Some of these results are doubtful; see the notes after them.", "substrate": {"formula": "Ge2As2Te5", "space_group": "P-3m1", "lattice_lengths_A": [4.111, 4.111, 16.885], "face": "(0001)", "cells_in_the_ending": 1, "outer_planes_before_relaxing": "Te, As at 1.5 Å", "on_the_relaxed_bare_face": "each element's outermost atom lies at a depth of 0.0 Å for Te, 1.5 Å for As and 5.1 Å for Ge", "hse06_gap_eV": 0.45, "r2scan_rvv10_gap_without_spin_orbit_coupling_eV": 0.33, "spin_orbit_coupling_included": true, "bare_ionisation_energy_eV": 4.76, "bare_electron_affinity_eV": 4.31}, "film": {"formula": "ZnSe", "space_group": "F-43m", "lattice_lengths_A": [5.645, 5.645, 5.645], "face": "(111)A", "cells_in_the_ending": 4, "outer_planes_before_relaxing": "Zn₃, Se₄ at 0.8 Å", "on_the_relaxed_bare_face": "each element's outermost atom lies at a depth of 0.0 Å for Zn and 0.1 Å for Se", "note": "The lattice lengths are the unstrained crystal's, and the bare levels the strained film's.", "hse06_gap_eV": 2.34, "r2scan_rvv10_gap_without_spin_orbit_coupling_eV": 1.87, "spin_orbit_coupling_included": true, "bare_ionisation_energy_eV": 5.56, "bare_electron_affinity_eV": 3.22}, "fit": "4 cells of ZnSe(111)A on 4 of Ge₂As₂Te₅(0001), with [1-10] along [11-20], in 58.5 Å² and 128 atoms; the film is strained by +3.0% and +3.0% in the plane and −1.6% along its normal", "values": {"valence_offset_eV": -0.31, "conduction_offset_eV": 1.58, "work_of_separation_J_per_m2": 0.4, "shortest_distance_across_A": 2.95, "interface_dipole_eV": 0.49, "alignment": "straddling (type I), with the lower conduction edge in Ge₂As₂Te₅ and the higher valence edge in Ge₂As₂Te₅"}, "standard_errors": {}, "definitions": {"valence_offset_eV": "The film's valence edge less the substrate's.", "conduction_offset_eV": "The film's conduction edge less the substrate's.", "work_of_separation_J_per_m2": "The energy to part the interface into two relaxed slabs, with the film still strained.", "shortest_distance_across_A": "The shortest distance between an atom of the substrate and one of the film.", "interface_dipole_eV": "How far joining raises the film's levels against the substrate's, from where a common vacuum level puts them."}, "search": ["the learned potential PET-MAD, with D3's dispersion, relaxed 32 placings of 2 pairs of endings, and has a work of separation of 0.46 J/m² for this one", "Ge₂As₂Te₅ ends, before relaxing and in one cell of its face, in Te, As at 1.5 Å", "ZnSe(111)A is made neutral by a partly filled outer plane, and ends, before relaxing and in 4 cells of its face, in Zn₃, Se₄ at 0.8 Å"], "other_endings": ["in the same DFT with ZnSe ending in Se, Zn₄ at 2.4 Å, which ranks 0.48 J/m² behind: valence offset −1.13 eV, conduction offset +0.76 eV, dipole +0.44 eV and work of separation 0.22 J/m², with a bare ionisation energy of 6.33 eV for ZnSe and Zn–Te nearest across (its joined cell's furthest atom, of Se, moved 2.61 Å; less sure, for a rearranged joined cell and a rearranged bare slab)"], "bonding": "shortest distance across 2.95 Å (Zn–Te, the film's atom first); contacts within 1.17 times their covalent radii and 0.7 Å of both atoms' shortest: Zn–Te 5.1 per nm² at 2.95–2.96 Å", "structure": {"cell_A": [[8.222, 0.0, 0.0], [-4.111, 7.12, 0.0], [0.0, 0.0, 67.2]], "symbols": "Te As Te Ge Te Ge Te As Te Te As Te Ge Te Ge Te As Te Te As Te Ge Te Ge Te As Te Te As Te Ge Te Ge Te As Te Te As Te Ge Te Ge Te As Te Te As Te Ge Te Ge Te As Te Te As Te Ge Te Ge Te As Te Te As Te Ge Te Ge Te As Te Zn Se Se Se Se Zn Zn Zn Zn Se Se Se Se Zn Zn Zn Zn Se Se Se Se Zn Zn Zn Zn Se Se Se Se Zn Zn Zn Zn Se Se Se Se Zn Zn Zn Zn Se Se Se Se Zn Zn Zn Zn Se Se Se Se Zn Zn Zn", "substrate_atoms": 72, "positions_from_the_learned_potential_A": [[2.06, 1.19, 6.71], [0.0, 0.0, 8.27], [0.0, 2.37, 10.1], [2.06, 1.19, 11.8], [0.0, 0.0, 13.57], [-0.0, 2.37, 15.34], [2.06, 1.19, 17.05], [0.0, 0.0, 18.91], [-0.0, 2.37, 20.45], [2.06, 1.19, 23.58], [0.0, 0.0, 25.12], [-0.0, 2.37, 26.98], [2.06, 1.19, 28.68], [0.0, 0.0, 30.46], [-0.0, 2.37, 32.23], [2.06, 1.19, 33.94], [4.06, 7.09, 35.77], [-0.0, 2.38, 37.3], [0.0, 4.75, 6.71], [-2.05, 3.56, 8.27], [-2.05, 5.94, 10.1], [-0.0, 4.75, 11.8], [-2.06, 3.56, 13.57], [-2.06, 5.93, 15.34], [-0.0, 4.75, 17.05], [-2.06, 3.56, 18.91], [-2.06, 5.93, 20.45], [-0.0, 4.75, 23.58], [-2.06, 3.56, 25.12], [-2.06, 5.93, 26.98], [-0.0, 4.75, 28.68], [-2.06, 3.56, 30.46], [-2.06, 5.93, 32.23], [0.0, 4.76, 33.97], [6.16, 3.55, 35.77], [-2.06, 5.94, 37.3], [6.17, 1.19, 6.71], [4.11, 0.0, 8.27], [4.12, 2.37, 10.1], [6.17, 1.19, 11.8], [-0.0, 7.12, 13.57], [4.11, 2.37, 15.34], [6.17, 1.19, 17.05], [-0.0, 7.12, 18.91], [4.11, 2.37, 20.45], [6.17, 1.19, 23.58], [-0.0, 7.12, 25.12], [4.11, 2.37, 26.98], [6.17, 1.19, 28.68], [-0.0, 7.12, 30.46], [4.11, 2.37, 32.23], [6.17, 1.19, 33.96], [0.04, 7.09, 35.77], [4.11, 2.38, 37.3], [4.11, 4.75, 6.71], [2.06, 3.56, 8.27], [2.06, 5.94, 10.1], [4.11, 4.75, 11.8], [2.06, 3.56, 13.57], [2.06, 5.93, 15.34], [4.11, 4.75, 17.05], [2.06, 3.56, 18.91], [2.06, 5.93, 20.45], [4.11, 4.75, 23.58], [2.06, 3.56, 25.12], [2.06, 5.93, 26.98], [4.11, 4.75, 28.68], [2.06, 3.56, 30.46], [2.06, 5.93, 32.23], [4.11, 4.75, 33.97], [2.05, 3.61, 35.78], [2.05, 5.95, 37.39], [-2.03, 3.6, 60.49], [6.2, 1.31, 59.79], [2.08, 1.23, 59.91], [-0.05, 4.74, 59.79], [4.21, 4.75, 59.78], [2.08, 5.97, 59.13], [-2.03, 6.15, 58.91], [0.19, 2.32, 58.91], [3.99, 2.32, 58.91], [2.08, 5.97, 56.64], [-2.03, 5.98, 56.48], [0.03, 2.41, 56.48], [4.13, 2.41, 56.48], [2.08, 3.6, 55.78], [-2.03, 3.6, 55.78], [0.03, 0.04, 55.78], [4.14, 0.04, 55.78], [2.08, 3.6, 53.33], [-2.03, 3.6, 53.33], [0.03, 0.04, 53.33], [4.14, 0.04, 53.33], [2.08, 1.23, 52.57], [6.19, 1.23, 52.57], [4.14, 4.79, 52.57], [0.03, 4.79, 52.57], [2.08, 1.23, 50.12], [6.19, 1.23, 50.12], [4.14, 4.79, 50.12], [0.03, 4.79, 50.12], [-2.03, 5.97, 49.37], [2.08, 5.97, 49.37], [4.14, 2.41, 49.37], [0.03, 2.41, 49.37], [-2.03, 5.97, 46.92], [2.08, 5.97, 46.92], [4.14, 2.41, 46.92], [0.03, 2.41, 46.92], [-2.03, 3.6, 46.16], [2.08, 3.6, 46.16], [4.14, 0.04, 46.16], [0.03, 0.04, 46.16], [-2.04, 3.6, 43.72], [2.07, 3.6, 43.72], [4.13, 0.04, 43.72], [0.02, 0.04, 43.72], [6.18, 1.23, 42.93], [2.07, 1.23, 43.0], [0.02, 4.79, 42.93], [4.13, 4.79, 42.93], [6.18, 1.1, 40.5], [2.07, 1.23, 40.53], [0.12, 4.85, 40.5], [4.01, 4.85, 40.5], [-2.04, 5.83, 40.18], [-0.11, 2.49, 40.17], [4.25, 2.49, 40.17]], "relaxed_positions_A": [[2.06, 1.19, 6.71], [0.0, 0.0, 8.27], [0.0, 2.37, 10.1], [2.06, 1.19, 11.8], [0.0, 0.0, 13.57], [0.0, 2.37, 15.34], [2.06, 1.19, 17.05], [0.0, 0.0, 18.91], [0.0, 2.37, 20.45], [2.06, 1.19, 23.58], [0.0, 0.0, 25.12], [0.0, 2.37, 26.98], [2.06, 1.19, 28.68], [0.0, 0.0, 30.46], [0.0, 2.37, 32.23], [2.09, 1.17, 33.92], [4.0, 7.12, 35.79], [0.02, 2.36, 37.31], [0.0, 4.75, 6.71], [-2.05, 3.56, 8.27], [-2.05, 5.94, 10.1], [0.0, 4.75, 11.8], [-2.06, 3.56, 13.57], [-2.06, 5.93, 15.34], [0.0, 4.75, 17.05], [-2.06, 3.56, 18.91], [-2.06, 5.93, 20.45], [0.0, 4.75, 23.58], [-2.06, 3.56, 25.12], [-2.06, 5.93, 26.98], [0.0, 4.75, 28.68], [-2.06, 3.56, 30.46], [-2.06, 5.93, 32.23], [0.04, 4.73, 33.96], [6.11, 3.59, 35.8], [-2.04, 5.93, 37.31], [6.17, 1.19, 6.71], [4.11, 0.0, 8.27], [4.12, 2.37, 10.1], [6.17, 1.19, 11.8], [0.0, 7.12, 13.57], [4.11, 2.37, 15.34], [6.17, 1.19, 17.05], [0.0, 7.12, 18.91], [4.11, 2.37, 20.45], [6.17, 1.19, 23.58], [0.0, 7.12, 25.12], [4.11, 2.37, 26.98], [6.17, 1.19, 28.68], [0.0, 7.12, 30.46], [4.11, 2.37, 32.23], [6.2, 1.17, 33.96], [-0.02, 7.13, 35.8], [4.13, 2.36, 37.32], [4.11, 4.75, 6.71], [2.06, 3.56, 8.27], [2.06, 5.94, 10.1], [4.11, 4.75, 11.8], [2.06, 3.56, 13.57], [2.06, 5.93, 15.34], [4.11, 4.75, 17.05], [2.06, 3.56, 18.91], [2.06, 5.93, 20.45], [4.11, 4.75, 23.58], [2.06, 3.56, 25.12], [2.06, 5.93, 26.98], [4.11, 4.75, 28.68], [2.06, 3.56, 30.46], [2.06, 5.93, 32.23], [4.14, 4.73, 33.96], [1.99, 3.65, 35.79], [2.07, 5.93, 37.39], [-2.0, 3.57, 60.5], [6.22, 1.29, 59.8], [2.11, 1.2, 59.92], [-0.03, 4.72, 59.8], [4.23, 4.72, 59.79], [2.11, 5.94, 59.14], [-2.01, 6.12, 58.92], [0.21, 2.3, 58.92], [4.01, 2.3, 58.93], [2.1, 5.95, 56.65], [-2.01, 5.95, 56.49], [0.05, 2.38, 56.49], [4.16, 2.38, 56.49], [2.1, 3.57, 55.79], [-2.01, 3.57, 55.79], [0.05, 0.01, 55.79], [4.16, 0.01, 55.79], [2.1, 3.57, 53.34], [-2.01, 3.57, 53.34], [0.05, 0.01, 53.34], [4.16, 0.01, 53.34], [2.1, 1.2, 52.59], [6.22, 1.2, 52.59], [4.16, 4.76, 52.59], [0.05, 4.76, 52.59], [2.1, 1.2, 50.14], [6.22, 1.2, 50.14], [4.16, 4.76, 50.14], [0.05, 4.76, 50.14], [-2.01, 5.95, 49.38], [2.1, 5.95, 49.38], [4.16, 2.39, 49.38], [0.05, 2.39, 49.38], [-2.01, 5.95, 46.93], [2.1, 5.95, 46.93], [4.16, 2.39, 46.93], [0.05, 2.39, 46.93], [-2.01, 3.57, 46.17], [2.1, 3.57, 46.17], [4.16, 0.01, 46.17], [0.05, 0.01, 46.17], [-2.01, 3.58, 43.72], [2.1, 3.58, 43.73], [4.16, 0.01, 43.73], [0.04, 0.02, 43.73], [6.21, 1.2, 42.95], [2.1, 1.2, 43.01], [0.05, 4.76, 42.95], [4.15, 4.77, 42.94], [6.22, 1.06, 40.5], [2.11, 1.19, 40.53], [0.17, 4.82, 40.5], [4.04, 4.83, 40.5], [-2.0, 5.79, 40.26], [-0.07, 2.45, 40.26], [4.3, 2.46, 40.26]], "largest_force_eV_per_A": 0.019}, "notes_on_the_results": {"warnings": ["ZnSe's bare levels, and so the dipole, are those of its partly filled plane, and may be far from a real surface's. So may the line-up, where the crystals hardly bond."]}, "run_times": ["structure search with the learned potential PET-MAD and D3 (128 atoms): 224 s on 16 vCPUs (AMD EPYC).", "r²SCAN+rVV10 potentials and edges of a bulk crystal in our DFT code, 2 runs (2 to 9 atoms): 5 to 10 s each on 16 vCPUs (Intel Xeon).", "HSE06 band edges of a bulk crystal in our DFT code, 2 runs (2 to 9 atoms): 6 to 16 s each on 16 vCPUs (AMD EPYC, Intel Xeon).", "r²SCAN+rVV10 relaxation of a slab in our DFT code, 5 runs (56 to 128 atoms): 42 to 496 s each on 16 vCPUs (AMD EPYC, Intel Xeon).", "r²SCAN+rVV10 single point of a slab in our DFT code, 5 runs (56 to 128 atoms): 83 to 766 s each on 16 vCPUs (AMD EPYC, Intel Xeon)."]}